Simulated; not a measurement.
{"series": "The 180° wall on (100), with the tetragonal pattern kept and the polar layers in register, moving so that each oxygen stays within its own tetrahedron of cations, in ZrO₂, on its own relaxed lattice, with a defect at (0, 0, 0) of the non-polar parent's cell, in a supercell of 192 sites", "what_changes": "the defect", "about": "These values are gathered from the members' own records, and the series may have further members that aren't given here. A pair of members is compared in the methods that have both. The methods disagree on it if two put it in opposite orders, each by more than any stated margin, and it's otherwise too close to tell if one is within that margin. Signs are counted likewise. A percentage is null where the mean size is within the margin. Agreement between methods doesn't show that they're right.", "quantities": [{"quantity": "the defect's binding energy to the wall, in eV", "methods_and_checks": ["Plane-wave PAW DFT at 0 K in the DFT code. The structures are r²SCAN+rVV10's, and the other methods are single points on those, scaled to their own lattices. No measured binding energy was found. In cells of 1.5 to 2.25 times the area, those of 54 cases in wurtzites changed on average by 7% of their mean size (one more took another form), three in PbTiO₃ by 27% and nine in HfO₂ by 23%."], "members": [{"member": "Al in place of Zr, with a charge of −1", "note": "A free wall's step shifts one domain by 0.6 Å against the other. The fixed cell hinders that, which favours places midway through a step. The clean barrier in this cell is 16% below that of the same wall in its narrowest cell, for equal areas. At its lowest place the wall is partway through a step. Holding it there costs more for a larger area, so the binding depends on the defects' spacing.", "PBEsol": 0.096, "LDA": 0.205, "HSE06": 0.096}, {"member": "Gd in place of Zr, with a charge of −1", "note": "A free wall's step shifts one domain by 0.6 Å against the other. The fixed cell hinders that, which favours places midway through a step. The clean barrier in this cell is 16% below that of the same wall in its narrowest cell, for equal areas.", "PBEsol": 0.073, "LDA": 0.066, "HSE06": 0.089}, {"member": "Hf in place of Zr, neutral", "note": "A free wall's step shifts one domain by 0.6 Å against the other. The fixed cell hinders that, which favours places midway through a step. The clean barrier in this cell is 16% below that of the same wall in its narrowest cell, for equal areas.", "PBEsol": -0.001, "LDA": 0.0, "HSE06": -0.002}, {"member": "La in place of Zr, with a charge of −1", "note": "From 1 of its places all or part of the flat wall leant or moved, as it relaxed or in the search for lower forms. A free wall's step shifts one domain by 0.6 Å against the other. The fixed cell hinders that, which favours places midway through a step. The clean barrier in this cell is 16% below that of the same wall in its narrowest cell, for equal areas.", "PBEsol": 0.142, "LDA": 0.137, "HSE06": 0.155}, {"member": "Si in place of Zr, neutral", "note": "Deep in A the defect shifted 1 of the rows beside it by over a third of a reversal. The defect's own distortion blurs where the wall lies, so the wall's places are only numbered, as the bands join them. A wall can slide as it relaxes, and several starts can end as one, so the numbered places needn't be those where it was put, nor evenly spaced. Deep in B the search also found a form that is 1.20 eV lower in r²SCAN+rVV10. It isn't counted, since an atom had hopped or too much of the host had moved, so the form that is counted is only metastable. A free wall's step shifts one domain by 0.6 Å against the other. The fixed cell hinders that, which favours places midway through a step. The clean barrier in this cell is 16% below that of the same wall in its narrowest cell, for equal areas. At its lowest place the wall is partway through a step. Holding it there costs more for a larger area, so the binding depends on the defects' spacing.", "PBEsol": 0.376, "LDA": 0.498, "HSE06": 0.262}, {"member": "Y in place of Zr, with a charge of −1", "note": "A free wall's step shifts one domain by 0.6 Å against the other. The fixed cell hinders that, which favours places midway through a step. The clean barrier in this cell is 16% below that of the same wall in its narrowest cell, for equal areas.", "PBEsol": 0.055, "LDA": 0.052, "HSE06": 0.063}], "agreement": {"margin": 0.02, "all methods": {"on_each_member's_sign": {"agree": 5, "disagree": 0, "too_close_to_tell": 1}, "on_each_pair's_order": {"agree": 12, "disagree": 1, "too_close_to_tell": 2}}}}, {"quantity": "the highest climb to pass the defect, in the harder direction, less the clean wall's barrier, in eV"}, {"quantity": "the barrier of the step through the defect, as the mean of its two directions, less the clean wall's, in eV"}]}